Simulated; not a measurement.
{"formula": "CaZr4S8", "space_group": "R-3m", "property": "plasma frequency and Fermi velocity", "method": {"name": "r²SCAN", "program": "The DFT code and BoltzTraP2 26.3.1", "known_error": "In our tests on 28 metals, its plasma frequencies missed the measured ones by 13% in the median and were mostly too high, most of all in the magnets Fe and FeSn, at 1.7 and 2.6 times the measured."}, "notes": ["BoltzTraP2 interpolated the bands from 198 irreducible k-points. The sums over the Fermi surface are at 300 K, without spin–orbit coupling. The plasma frequency is Drude's, unscreened. All electrons are taken to have one mean free path λ, which isn't calculated. Correlations that make electrons heavier are left out."], "structure": {"cell": {"a": 7.305, "c": 19.978}, "sites": [["Ca", "3a", 0, 0, 0], ["Zr", "3b", 0, 0, 0.5], ["Zr", "9d", 0.5, 0, 0.5], ["S", "6c", 0, 0, 0.2399], ["S", "18h", 0.1655, 0.8345, 0.5757]], "relaxed_in": "r²SCAN", "starting_structure": "a guess, made by putting other elements into another crystal's structure, and relaxing or resizing it with learned potentials"}, "values": {"plasma_frequency_eV": 2.87, "rms_fermi_velocity_1e5_m_per_s": 4.51, "resistivity_times_mean_free_path_1e-16_ohm_m2": 27.7, "lowest_plasma_frequency_eV": 1.31, "highest_plasma_frequency_eV": 3.39, "resistivity_times_mean_free_path_along_best_axis_1e-16_ohm_m2": 20.1, "resistivity_times_mean_free_path_along_worst_axis_1e-16_ohm_m2": 119}, "ground_state": {"method": "r²SCAN", "program": "dft", "energy_above_hull_meV_per_atom": 0, "magnetic_order": "none"}, "notes_on_the_results": {"notes": ["The plasma frequency is 3.39 eV in the ab plane and 1.31 along c, with a root mean square of 2.87. On their own k-mesh, these sums have 0.37 states per eV and atom at the Fermi level.", "The resistivity times λ is 20.1 × 10⁻¹⁶ Ω m² in the ab plane and 119 along c, with a harmonic mean of 27.7."]}, "run_times": {"this_property": ["r²SCAN single point with band energies, 5 runs (13 atoms, 196 k-points): from 9 s (bands at 40 k-points) to 26 s (bands at 320 k-points) on 16 vCPUs (AMD EPYC), summing to 97 s.", "BoltzTraP2, band interpolation and Boltzmann transport, 3 runs (13 atoms, 5 bands): from 3 s (40 irreducible k-points) to 4 s (198 irreducible k-points) on 4 vCPUs (AMD EPYC), summing to 10 s.", "Together these used 27 vCPU-minutes."]}}